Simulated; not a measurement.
{"material": "P4/mmm TiAl(101) on Cmcm Ca₃VN₃(010)", "family": "metals on semiconductors and insulators", "design": {"substrate": "Ca3VN3", "film": "TiAl", "fit": 1}, "method": "One abrupt interface between two stoichiometric slabs in vacuum, at 0 K, with the film strained to the substrate. Indices are on the axes of each space group's standard setting. Each crystal was relaxed beforehand in r²SCAN+rVV10 in VASP. The learned potential PET-MAD ranked its faces and endings, and with D3 chose the arrangement, and but for magnetic metals and some other magnets set the film's thinning and inner displacements and each slab's far face, which DFT holds as they are. r²SCAN+rVV10 in our DFT code (PAW, 480 eV, dipole correction) relaxed up to 6 Å on each side of the interface, and the same atoms of each slab alone, for up to three pairs of endings. The values are those of the pair with the highest work of separation less the cost of its two cuts, which is the potential's less what the bare slabs gain in DFT. Band edges are those of the unstrained bulk crystals in HSE06, plus any spin–orbit shift from r²SCAN in VASP, lined up by the atoms' potentials in each slab's middle, and followed to the interface along any field there.", "check_against_measurements": {"summary": "The barriers were compared with published measurements on 249 pairs, whatever face was measured and with a pair's two barriers related by its measured gap, and were 0.45 eV off for electrons and 0.53 for holes (root mean square), with the largest misses on wide gaps. Their differences between two substrates under one metal beat predicting none, though for electrons only narrowly without the gaps of over 5 eV, but those between two metals on one substrate didn't: they were 0.44 eV off against 0.38, though 70% of those measured at 0.2 eV or more had the right sign. The works were compared with those of 62 pairs, mostly from liquid drops on ceramics or glass and then raised by 28% (the median by which the solid metals' calculated surface energies exceed their liquids' measured surface tensions), and were 0.76 J/m² too high on average, most of all on nitrides, SiC and diamond, and their differences were worse than predicting none (1.04 against 0.54 J/m²). The dipole is unchecked. Where two metals' barriers were calculated to differ by 0.65 eV or more, the measured difference was typically a third of that, so a ranking of metals is the calculation's, and may not hold in real contacts. The 25 electron barriers that were calculated at 0.6 eV or less, with 1.5 eV or more for holes, were 0.5 eV too low on average. About a fifth of the library was added after this comparison: most of its magnets, ordered alloys and semimetals, every crystal of over 24 atoms, and those with Pr, Nd or a noble gas. Eleven electron barriers with those metals, seven of them Cr's, were then 0.77 eV off, or 0.43 without Cr on BN, which was 2.2 eV too low. Three more were stopped unfinished.", "properties": {"electron barrier": {"bar": "missed, with an error in a change of substrate of 0.63 eV, against a bar of 0.40 and 1.31 for predicting no change", "least_change_taken_as_resolved": "0.65 eV"}, "hole barrier": {"bar": "missed, with an error in a change of substrate of 0.80 eV, against a bar of 0.40 and 1.71 for predicting no change", "least_change_taken_as_resolved": "0.8 eV"}}, "failed": {"a barrier's change between two metals on one substrate": "an error of 0.44 eV, against a bar of 0.40 and 0.38 for predicting no change", "work of separation": "an error in a change of 1.04 J/m², against a bar of 0.45 and 0.54 for predicting no change"}}, "known_limit": "Against measurements of liquid metals on crystals with a gap, this method's works of separation did worse than predicting no change. They are those of ideal, clean faces, and can be many times the measured ones, above all on diamond, SiC and nitrides.", "warnings": ["Nothing tests how far the two crystals would react in time, or whether this interface could be grown. Other faces, endings or oxygen contents can give very different values."], "substrate": {"formula": "Ca3VN3", "space_group": "Cmcm", "lattice_lengths_A": [8.495, 10.317, 5.046], "face": "(010)", "cells_in_the_ending": 1, "outer_planes_before_relaxing": "Ca₃N₃, V at 0.9 Å, V at 2.0 Å, Ca₃N₃ at 2.8 Å", "on_the_relaxed_bare_face": "each element's outermost atom lies at a depth of 0.0 Å for Ca, 0.3 Å for N and 1.0 Å for V", "hse06_gap_eV": 1.91, "r2scan_rvv10_gap_without_spin_orbit_coupling_eV": 1.05, "spin_orbit_coupling_included": false, "bare_ionisation_energy_eV": 2.88, "bare_electron_affinity_eV": 0.97}, "film": {"formula": "TiAl", "space_group": "P4/mmm", "lattice_lengths_A": [2.806, 2.806, 4.061], "face": "(101)", "cells_in_the_ending": 1, "outer_planes_before_relaxing": "TiAl, TiAl at 2.3 Å", "on_the_relaxed_bare_face": "each element's outermost atom lies at a depth of 0.0 Å for Al and 0.1 Å for Ti", "note": "The lattice lengths are the unstrained crystal's, and the bare levels the strained film's.", "bare_work_function_eV": 4.37}, "fit": "3 cells of TiAl(101) on 1 of Ca₃VN₃(010), with [10-1] along [001], in 42.9 Å² and 100 atoms; the film is strained by +2.2% and +0.9% in the plane and −0.4% along its normal", "values": {"electron_barrier_eV": 0.69, "hole_barrier_eV": 1.22, "work_of_separation_J_per_m2": 1.87, "shortest_distance_across_A": 1.98, "interface_dipole_eV": 2.72}, "standard_errors": {}, "definitions": {"electron_barrier_eV": "The substrate's conduction edge less the Fermi level.", "hole_barrier_eV": "The Fermi level less the substrate's valence edge.", "work_of_separation_J_per_m2": "The energy to part the interface into two relaxed slabs, with the film still strained.", "shortest_distance_across_A": "The shortest distance between an atom of the substrate and one of the film.", "interface_dipole_eV": "How far joining raises the film's levels against the substrate's, from where a common vacuum level puts them."}, "search": ["the learned potential PET-MAD, with D3's dispersion, relaxed 32 placings, and has a work of separation of 1.95 J/m² for this one", "Ca₃VN₃ ends, before relaxing and in one cell of its face, in Ca₃N₃, V at 0.9 Å, V at 2.0 Å, Ca₃N₃ at 2.8 Å", "TiAl ends, before relaxing and in one cell of its face, in TiAl, TiAl at 2.3 Å", "TiAl's (101) is (111) on the fcc-like axes that are often used for it"], "other_endings": [], "bonding": "shortest distance across 1.98 Å (Ti–N, the film's atom first); contacts within 1.17 times their covalent radii and 0.7 Å of both atoms' shortest: Ti–N 4.7 per nm² at 1.98 Å, Ti–Ca 2.3 per nm² at 2.85 Å, Al–Ca 9.3 per nm² at 3.04–3.36 Å", "structure": {"cell_A": [[5.046, 0.0, 0.0], [0.0, 8.495, 0.0], [0.0, 0.0, 50.4]], "symbols": "Ca Ca Ca N N N V V N N N Ca Ca Ca Ca Ca Ca N N N V V N N N Ca Ca Ca Ca Ca Ca N N N V V N N N Ca Ca Ca Ca Ca Ca N N N V V N N N Ca Ca Ca Ca Ca Ca N N N V V N N N Ca Ca Ca Ti Al Ti Al Ti Al Ti Al Ti Al Ti Al Ti Al Ti Al Ti Al Ti Al Ti Al Ti Al Ti Al Ti Al Ti Al", "substrate_atoms": 70, "positions_from_the_learned_potential_A": [[1.26, 4.25, 7.5], [3.78, 1.92, 7.79], [3.79, 6.57, 7.78], [1.25, 6.8, 7.87], [1.26, 1.68, 7.87], [3.78, 4.24, 7.85], [1.27, 8.49, 8.52], [3.79, 4.24, 9.64], [1.26, 8.49, 10.33], [3.78, 5.91, 10.35], [3.78, 2.59, 10.35], [1.26, 2.42, 10.42], [1.26, 6.07, 10.42], [3.79, 8.49, 10.51], [1.26, 0.0, 12.72], [3.78, 6.06, 12.79], [3.78, 2.43, 12.79], [1.26, 2.6, 12.88], [1.26, 5.89, 12.88], [3.78, 0.0, 12.91], [1.26, 4.25, 13.64], [3.78, 0.0, 14.72], [1.26, 4.25, 15.45], [3.78, 1.64, 15.48], [3.78, 6.85, 15.48], [1.26, 6.68, 15.57], [1.26, 1.82, 15.57], [3.78, 4.25, 15.64], [1.26, 4.25, 17.88], [3.78, 1.82, 17.95], [3.78, 6.68, 17.95], [1.26, 6.85, 18.04], [1.26, 1.64, 18.04], [3.78, 4.25, 18.07], [1.26, 0.0, 18.79], [3.78, 4.25, 19.88], [1.26, 0.0, 20.61], [3.78, 5.89, 20.63], [3.78, 2.6, 20.63], [1.26, 2.43, 20.73], [1.26, 6.06, 20.73], [3.78, 0.0, 20.8], [1.26, 0.0, 23.04], [3.78, 6.06, 23.11], [3.78, 2.43, 23.11], [1.26, 2.6, 23.2], [1.26, 5.89, 23.2], [3.78, 0.0, 23.23], [1.26, 4.25, 23.95], [3.78, 0.0, 25.04], [1.26, 4.25, 25.77], [3.78, 1.64, 25.79], [3.78, 6.85, 25.79], [1.26, 6.68, 25.88], [1.26, 1.82, 25.88], [3.78, 4.25, 25.96], [1.26, 4.25, 28.2], [3.79, 1.83, 28.21], [3.79, 6.67, 28.2], [1.26, 6.77, 28.28], [1.26, 1.73, 28.29], [3.78, 4.25, 28.53], [1.27, 0.0, 28.91], [3.78, 4.25, 30.34], [1.22, 0.0, 30.63], [3.78, 5.87, 31.2], [3.79, 2.63, 31.2], [1.26, 2.31, 30.88], [1.26, 6.18, 30.88], [3.8, 0.0, 31.22], [2.4, 0.0, 42.79], [4.94, 1.41, 42.9], [4.01, 0.0, 40.53], [1.49, 1.42, 40.55], [0.58, 0.0, 38.25], [3.1, 1.42, 38.25], [2.09, 8.49, 36.07], [4.69, 1.51, 36.01], [3.65, 0.0, 34.08], [1.19, 1.37, 33.78], [2.4, 2.83, 42.79], [4.94, 4.25, 42.9], [4.01, 2.83, 40.53], [1.49, 4.25, 40.55], [0.58, 2.83, 38.25], [3.1, 4.25, 38.25], [2.22, 2.86, 35.94], [4.73, 4.25, 35.83], [3.74, 2.79, 33.17], [1.24, 4.25, 33.64], [2.4, 5.66, 42.79], [4.94, 7.08, 42.9], [4.01, 5.66, 40.53], [1.49, 7.08, 40.55], [0.58, 5.67, 38.25], [3.1, 7.08, 38.25], [2.22, 5.64, 35.94], [4.69, 6.99, 36.01], [3.74, 5.72, 33.17], [1.19, 7.13, 33.78]], "relaxed_positions_A": [[1.26, 4.25, 7.5], [3.78, 1.92, 7.79], [3.79, 6.57, 7.78], [1.25, 6.8, 7.87], [1.26, 1.68, 7.87], [3.78, 4.24, 7.85], [1.27, 8.49, 8.52], [3.79, 4.24, 9.64], [1.26, 8.49, 10.33], [3.78, 5.91, 10.35], [3.78, 2.59, 10.35], [1.26, 2.42, 10.42], [1.26, 6.07, 10.42], [3.79, 8.49, 10.51], [1.26, 0.0, 12.72], [3.78, 6.06, 12.79], [3.78, 2.43, 12.79], [1.26, 2.6, 12.88], [1.26, 5.89, 12.88], [3.78, 0.0, 12.91], [1.26, 4.25, 13.64], [3.78, 0.0, 14.72], [1.26, 4.25, 15.45], [3.78, 1.64, 15.48], [3.78, 6.85, 15.48], [1.26, 6.68, 15.57], [1.26, 1.82, 15.57], [3.78, 4.25, 15.64], [1.26, 4.25, 17.88], [3.78, 1.82, 17.95], [3.78, 6.68, 17.95], [1.26, 6.85, 18.04], [1.26, 1.64, 18.04], [3.78, 4.25, 18.07], [1.26, 0.0, 18.79], [3.78, 4.25, 19.88], [1.26, 0.0, 20.61], [3.78, 5.89, 20.63], [3.78, 2.6, 20.63], [1.26, 2.43, 20.73], [1.26, 6.06, 20.73], [3.78, 0.0, 20.8], [1.26, 0.0, 23.04], [3.78, 6.06, 23.11], [3.78, 2.43, 23.11], [1.26, 2.6, 23.2], [1.26, 5.89, 23.2], [3.78, 0.0, 23.23], [1.26, 4.25, 23.95], [3.78, 0.0, 25.04], [1.26, 4.25, 25.77], [3.78, 1.64, 25.79], [3.78, 6.85, 25.79], [1.26, 6.68, 25.88], [1.26, 1.82, 25.88], [3.78, 4.25, 25.96], [1.25, 4.25, 28.2], [3.78, 1.82, 28.25], [3.78, 6.67, 28.25], [1.26, 6.77, 28.29], [1.26, 1.73, 28.29], [3.78, 4.25, 28.55], [1.26, 0.0, 28.92], [3.75, 4.25, 30.37], [1.23, 0.0, 30.63], [3.79, 5.9, 31.17], [3.79, 2.6, 31.17], [1.24, 2.32, 30.92], [1.24, 6.18, 30.92], [3.79, 0.0, 31.25], [2.37, -0.0, 42.85], [4.92, 1.41, 42.96], [3.99, -0.0, 40.59], [1.47, 1.42, 40.62], [0.56, 0.0, 38.32], [3.08, 1.42, 38.32], [2.07, 8.5, 36.08], [4.71, 1.51, 36.05], [3.76, 0.0, 34.1], [1.26, 1.38, 33.81], [2.37, 2.83, 42.85], [4.92, 4.25, 42.96], [3.99, 2.83, 40.59], [1.47, 4.25, 40.62], [0.56, 2.83, 38.32], [3.08, 4.25, 38.32], [2.24, 2.87, 36.02], [4.75, 4.25, 35.87], [3.77, 2.79, 33.14], [1.3, 4.25, 33.67], [2.37, 5.66, 42.85], [4.92, 7.08, 42.96], [3.99, 5.66, 40.59], [1.47, 7.08, 40.62], [0.56, 5.66, 38.32], [3.08, 7.08, 38.32], [2.24, 5.63, 36.02], [4.71, 6.98, 36.05], [3.77, 5.7, 33.14], [1.26, 7.12, 33.81]], "largest_force_eV_per_A": 0.06}, "run_times": ["structure search with the learned potential PET-MAD and D3 (100 atoms): 122 s on 16 vCPUs (AMD EPYC).", "r²SCAN+rVV10 potentials and edges of a bulk crystal in our DFT code (14 atoms): 5 s on 16 vCPUs (AMD EPYC).", "HSE06 band edges of a bulk crystal in our DFT code (14 atoms): 10 s on 16 vCPUs (AMD EPYC).", "r²SCAN+rVV10 relaxation of a slab in our DFT code, 3 runs (30 to 100 atoms): 48 to 428 s each on 16 vCPUs (Intel Xeon).", "r²SCAN+rVV10 single point of a slab in our DFT code, 3 runs (30 to 100 atoms): 30 to 349 s each on 16 vCPUs (Intel Xeon)."]}